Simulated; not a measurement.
{"property": "local vibrational modes of a defect", "host": "hafnon, HfSiO₄", "formula": "HfSiO4", "defect": "B on a site of Si paired with a vacancy of O", "symbol": "B_Si–v_O", "charge": "+1", "space_group_of_the_host": "I4_1/amd", "series": ["Local modes of B on a site of Si paired with another defect, in hafnon, HfSiO₄", "Local modes of B_Si–v_O in hafnon, HfSiO₄, by charge", "Local modes of B_Si–v_O(+1) across hosts"], "method": "Every value is calculated by DFT, and not measured, in the plane-wave PAW program VASP 6.6.1, and is in the meta-GGA r²SCAN unless it's under another method's name. The cell has 96 sites, on the lattice of r²SCAN in our DFT code, with one mean-value k-point, a cutoff of 500 eV and the PAW files B_GW, Hf_sv_GW, O_GW_new and Si. Its charge has a uniform background, and its forces no correction for that. Each run began with a rough one in PBEsol, from neutral atoms, whose mismatch in charge can set off a BRMIX warning there. The form and spin that it starts from were the lowest at this charge in HSE06, in a search of many sites, shapes and spins in our DFT code, on an earlier build, in which this charge is stable for some Fermi levels. That leaves out states whose carrier spreads into the host's bands. Such a search misses a lower form in about 4% of cases. r²SCAN relaxed that start, and moved the light atom (B#1) by ±0.02 Å along three axes. The other force constants began as the perfect supercell's in r²SCAN, with guessed springs for new bonds. Those that a local mode needs were then calculated, by further moves along it, until at least 95% of it lay along calculated moves. That analysis is by our own code. To compare methods, the screened hybrid HSE06 and the GGAs PBEsol and RPBE were each set to relax the defect in that cell, and to move it there along the highest of those modes, up to three (only the highest of a degenerate set), allowing for a small change in their shape. All keep that one lattice. Each method's own would change its values. There is no dispersion term, spin–orbit coupling, temperature or zero-point expansion of the lattice.", "lab_check": "For modes of heavier atoms, r²SCAN passed a check against 45 measured lines in semiconductors, with none in an oxide. It found no mode for one. Its harmonic values of the rest were 2.0% off on average and 9% at worst, and its changes between defects in one host were 8% off, with the right sign in 269 of the 270 that were over 3%. HSE06 was about 2% off, and PBEsol and RPBE 3 to 4% too low. Over both H and heavier atoms, 45 isotope shifts were 4.6% off. Most of the measured lines were read in abstracts, reviews and tables, and no mode in a gap of the host's bands was among them.", "known_error": "In 95 defects in oxides, nitrides and other crystals with wide gaps, a cell of about twice this size changed local modes by 0.5% on average and 2.6% at most, but for one that relaxed otherwise. A 2×2×2 k-mesh changed those of about 120 defects by 0.2% on average and 3% at most. Harder PAW files at 950 eV changed 115 defects' modes by 0.5% on average and 7% at most. Moving every atom changed three defects' by at most 0.2%. A mode near a band's edge can count as local in one cell and not in another, and one can be missed if it's weakly localised, above all in a gap, or if it lies mostly on a displaced neighbour. Under 1,000 cm⁻¹ HSE06's values, which come from its forces, are now and then rough. ", "definitions": "A local mode here lies outside the perfect crystal's phonon bands (over 1% above their top, or in a gap and 2.5% clear of them), and has at least 30% of its kinetic energy on the light atoms and their neighbours. The defect's other atoms may have modes of their own, which are given apart, and only where they were calculated and lie over 2% above the bands. The point group is that of the atoms within about 3 Å of the defect, to 0.05 Å. Modes that it makes degenerate are given as one, at their mean, since the cell's shape and its k-points can split them, and can lower the point group too. Wavenumbers are harmonic unless they're called anharmonic, and are for each element's commonest isotope. Whether a mode shows in infrared absorption or Raman scattering isn't calculated. A light atom's force constants and own wavenumbers are with every other atom held, along its three principal axes, and aren't lines of a spectrum. Its quartiles are those of the wavenumbers among which its kinetic energy along that axis is shared once all atoms move. Inside the host's bands these are rough, since they rest mostly on the perfect crystal's force constants, and are no sharp lines. A small v is a vacancy.", "structure_in_r²SCAN": {"shape": "One B lies 0.48 Å from a 4-fold site of Si, with 3 O at 1.39 Å. A 3-fold site of O is empty, 2.10 Å from the B.", "point_group": "Cs", "atoms_Å": {"B#1": "0.000 0.000 0.000", "O#2": "-0.001 0.547 1.275", "O#3": "1.135 -0.281 -0.749", "O#4": "-1.134 -0.286 -0.747"}, "largest_force_left_eV/Å": 0.007}, "electrons_in_r²SCAN": {"net_spin_μB": 0, "least_gap_within_one_spin_at_the_k_point_eV": 4.66, "energies_of_other_net_spins_above_it_unrelaxed_eV": {"2 μB": 4.72}}, "top_of_the_host's_phonon_bands_in_r²SCAN": "1117 cm⁻¹, from the force constants of a perfect cell of 180 sites. Those lack the long-range field of the longest longitudinal optical waves, which may lie higher, or in a gap. Without that field a gap among the optical bands can also close, and a mode in it then isn't listed.", "local_modes": [{"r²SCAN_wavenumber_cm⁻¹": 1240, "degeneracy": 1, "lies": "11% above the host's phonon bands", "shares_of_its_kinetic_energy": {"B#1": 0.69, "O#2": 0.12, "O#3": 0.06, "O#4": 0.06}, "moves_for_a_longest_of_1": {"B#1": "0.00 -0.36 -0.93", "O#2": "0.00 0.13 0.32", "O#3": "-0.19 0.05 0.14", "O#4": "0.19 0.05 0.14"}, "changes_of_bonds_with_those_moves": {"B#1–O#2": 1.35, "B#1–O#4": -0.82, "B#1–O#3": -0.82}, "direction_of_B#1's_move": "21° from the c axis", "isotopes_in_r²SCAN": [{"change": "¹⁰B in place of ¹¹B at B#1", "wavenumber_cm⁻¹": 1283, "shift_cm⁻¹": 42.4}, {"change": "¹⁸O in place of ¹⁶O at O#2", "wavenumber_cm⁻¹": 1232, "shift_cm⁻¹": -7.8}], "by_method_cm⁻¹": {"r²SCAN": 1240, "HSE06": 1262, "PBEsol": 1227, "RPBE": 1241}, "methods'_range_as_%_of_their_mean": 2.8}, {"r²SCAN_wavenumber_cm⁻¹": 1158, "degeneracy": 1, "lies": "4% above the host's phonon bands, but so near them that the longest longitudinal optical waves, which the cell lacks, may reach it", "shares_of_its_kinetic_energy": {"B#1": 0.59, "O#3": 0.13, "O#4": 0.13}, "moves_for_a_longest_of_1": {"B#1": "-1.00 0.00 0.00", "O#2": "0.06 0.00 0.00", "O#3": "0.36 -0.06 -0.15", "O#4": "0.36 0.06 0.15"}, "changes_of_bonds_with_those_moves": {"B#1–O#4": -1.2, "B#1–O#3": 1.2}, "direction_of_B#1's_move": "90° from the c axis", "isotopes_in_r²SCAN": [{"change": "¹⁰B in place of ¹¹B at B#1", "wavenumber_cm⁻¹": 1193, "shift_cm⁻¹": 34.9}], "by_method_cm⁻¹": {"r²SCAN": 1158, "HSE06": 1178, "PBEsol": 1153, "RPBE": 1164}, "methods'_range_as_%_of_their_mean": 2.2}, {"r²SCAN_wavenumber_cm⁻¹": 731, "degeneracy": 1, "lies": "in the gap between the host's phonon bands, from 681 to 877 cm⁻¹", "shares_of_its_kinetic_energy": {"B#1": 0.72, "O#2": 0.1, "O#3": 0.07, "O#4": 0.07}, "moves_for_a_longest_of_1": {"B#1": "0.00 -0.92 0.40", "O#2": "0.00 0.30 -0.05", "O#3": "-0.06 0.21 -0.13", "O#4": "0.06 0.21 -0.13"}, "direction_of_B#1's_move": "66° from the c axis", "isotopes_in_r²SCAN": [{"change": "¹⁰B in place of ¹¹B at B#1", "wavenumber_cm⁻¹": 757, "shift_cm⁻¹": 26.0}], "by_method_cm⁻¹": {"r²SCAN": 731, "HSE06": 742, "PBEsol": 696, "RPBE": 702}, "methods'_range_as_%_of_their_mean": 6.5}], "light_atoms_in_r²SCAN": [{"atom": "B#1", "neighbours_Å": {"O#2": 1.387, "O#4": 1.388, "O#3": 1.388}, "principal_axes": [{"axis": "0.00 0.35 0.94", "force_constant_eV/Å²": 48.2, "own_wavenumber_cm⁻¹": 1091, "quartiles_cm⁻¹": [940, 1240, 1240]}, {"axis": "1.00 0.00 0.00", "force_constant_eV/Å²": 38.9, "own_wavenumber_cm⁻¹": 980, "quartiles_cm⁻¹": [580, 1160, 1160]}, {"axis": "0.00 0.94 -0.35", "force_constant_eV/Å²": 17.2, "own_wavenumber_cm⁻¹": 652, "quartiles_cm⁻¹": [640, 730, 730]}]}], "bonds_by_method_Å": {"mean from B#1 to O#2, O#4 and O#3": {"r²SCAN": 1.388, "HSE06": 1.385, "PBEsol": 1.392, "RPBE": 1.391}}, "host_crystal": {"primitive_cell_Å": ["3.2906 3.2906 2.9854", "-3.2906 -3.2906 2.9854", "3.2906 -3.2906 -2.9854"], "supercell_matrices": {"96 sites": [[-2, 0, 0], [0, 0, -2], [-2, -2, -2]]}}, "run_times": ["r²SCAN relaxation, force constants and local modes, in VASP, in the small cell (95 atoms): 2,619 s on 16 vCPUs (AMD EPYC).", "HSE06 relaxation and displacements, in VASP, in the small cell (95 atoms): 3,618 s on 32 vCPUs (AMD EPYC).", "PBEsol relaxation and displacements, in VASP, in the small cell (95 atoms): 845 s on 16 vCPUs (AMD EPYC).", "RPBE relaxation and displacements, in VASP, in the small cell (95 atoms): 788 s on 16 vCPUs (AMD EPYC).", "r²SCAN single point at another spin, in VASP, in the small cell (95 atoms): 319 s on 16 vCPUs (Intel Xeon)."]}